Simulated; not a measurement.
{"material": "amorphous Si₅₁Mg₄₀Ta₉ oxide", "family": "silicate, aluminate and oxynitride glasses", "design": {"Al": 0, "Mg": 40, "Sr": 0, "La": 0, "Y": 0, "Sc": 0, "Ta": 9, "Ti": 0, "nitrogen": 0}, "nominal_atomic_percent": {"Si": 19.28, "Mg": 15.12, "Ta": 3.4, "O": 62.19}, "method": "One small cell of this glass, which a learned potential quenched from the melt. r²SCAN in the DFT code relaxed the atoms without spin, in a cell whose volume the potential had set, and HSE06 was run on the result. A gap lies between a cell's highest filled and lowest empty levels at Γ, so tail and defect states count. The formation energy is from the elements' crystals and O₂ and N₂ molecules, with no correction. The quench is many orders of magnitude faster than any real melt's, and the glass has no hydrogen or pores, so a deposited film may be denser or lighter. This composition may crystallise or unmix when it is really melted.", "check_against_measurements": "None of these values has been checked against measurements.", "atoms_in_the_cell": {"Mg": 13, "O": 50, "Si": 16, "Ta": 2}, "shows_crystalline_order": false, "formation_energy_ev_per_atom": -2.932, "r2scan_gap_ev": 4.542, "hse06_gap_ev": 5.71, "relaxation": {"converged": true, "steps": 8, "energy_change_ev": -0.099, "largest_force_left_ev_per_angstrom": 0.043}, "structure_from_the_learned_potential": {"cubic_cell_side_angstrom": 10.224, "positions_angstrom": {"Mg": [[6.461, 0.865, 8.268], [8.702, 0.301, 6.274], [6.846, 3.052, 6.352], [8.117, 4.034, 3.497], [5.658, 10.08, 5.21], [9.942, 7.909, 4.453], [8.205, 6.729, 1.217], [1.61, 5.206, 4.829], [0.462, 2.097, 4.059], [8.439, 8.72, 8.608], [5.939, 1.371, 2.102], [3.244, 7.875, 5.147], [5.309, 7.322, 2.8]], "O": [[4.097, 3.07, 9.765], [4.118, 4.584, 7.65], [3.445, 7.854, 3.24], [8.702, 9.465, 4.651], [8.634, 7.824, 2.768], [3.429, 1.068, 5.688], [4.768, 7.667, 8.854], [1.078, 7.273, 8.191], [6.744, 8.86, 7.712], [10.132, 0.34, 2.398], [0.892, 3.996, 3.517], [4.538, 8.794, 6.311], [9.008, 4.967, 1.932], [2.131, 1.144, 3.34], [8.878, 2.298, 3.335], [4.815, 0.744, 3.579], [9.266, 5.635, 7.748], [5.428, 4.193, 5.434], [1.379, 8.179, 5.57], [1.555, 6.241, 2.204], [1.111, 2.738, 1.23], [9.072, 7.268, 9.744], [9.814, 2.585, 8.462], [3.729, 3.142, 3.873], [1.841, 8.907, 1.469], [5.795, 1.098, 0.119], [3.281, 0.86, 0.659], [2.033, 2.117, 7.587], [8.265, 4.191, 5.6], [10.024, 6.094, 5.16], [5.47, 5.288, 9.777], [0.62, 4.065, 6.46], [5.151, 5.467, 3.182], [6.291, 8.643, 3.878], [6.257, 3.131, 8.22], [8.339, 0.468, 8.745], [5.677, 6.495, 6.691], [4.198, 0.85, 8.293], [6.261, 7.289, 0.985], [0.495, 0.558, 9.965], [3.675, 6.966, 0.826], [7.556, 0.16, 2.39], [6.843, 1.094, 6.272], [10.215, 1.597, 5.959], [3.306, 5.901, 5.522], [8.665, 1.886, 0.687], [0.592, 5.291, 10.007], [9.709, 9.037, 7.173], [6.321, 3.124, 3.123], [2.103, 9.692, 7.528]], "Si": [[5.139, 4.014, 3.77], [4.328, 1.48, 9.848], [9.392, 1.4, 9.517], [4.59, 5.339, 6.309], [5.445, 7.98, 7.396], [8.814, 1.22, 2.169], [7.773, 9.037, 3.405], [9.475, 5.044, 6.248], [10.163, 6.337, 8.951], [1.005, 8.539, 7.121], [3.517, 1.522, 4.087], [5.066, 4.015, 8.854], [2.572, 7.509, 1.92], [5.071, 6.809, 10.207], [2.928, 0.815, 7.232], [0.544, 2.554, 7.134]], "Ta": [[1.54, 0.614, 1.349], [0.614, 4.547, 1.664]]}}, "structure_relaxed_by_dft": {"cubic_cell_side_angstrom": 10.224, "positions_angstrom": {"Mg": [[6.443, 0.91, 8.25], [8.691, 0.305, 6.291], [6.824, 3.065, 6.35], [8.118, 4.013, 3.528], [5.688, 10.057, 5.202], [9.924, 7.913, 4.514], [8.238, 6.731, 1.208], [1.588, 5.199, 4.877], [0.477, 2.101, 4.07], [8.435, 8.737, 8.599], [5.932, 1.35, 2.096], [3.245, 7.877, 5.134], [5.331, 7.3, 2.786]], "O": [[4.098, 3.108, 9.787], [4.105, 4.605, 7.652], [3.473, 7.862, 3.226], [8.692, 9.472, 4.665], [8.65, 7.823, 2.775], [3.403, 1.082, 5.67], [4.833, 7.69, 8.841], [1.093, 7.266, 8.172], [6.788, 8.85, 7.614], [10.114, 0.308, 2.394], [0.911, 3.999, 3.541], [4.549, 8.787, 6.293], [9.021, 4.943, 1.962], [2.123, 1.123, 3.318], [8.898, 2.288, 3.343], [4.807, 0.702, 3.569], [9.248, 5.654, 7.774], [5.397, 4.178, 5.43], [1.391, 8.212, 5.571], [1.6, 6.225, 2.222], [1.032, 2.71, 1.271], [9.102, 7.309, 9.748], [9.818, 2.588, 8.494], [3.742, 3.109, 3.812], [1.858, 8.877, 1.467], [5.749, 1.082, 0.108], [3.197, 0.904, 0.577], [2.03, 2.129, 7.604], [8.265, 4.199, 5.62], [10.019, 6.097, 5.192], [5.497, 5.301, 9.758], [0.611, 4.077, 6.494], [5.153, 5.447, 3.159], [6.304, 8.618, 3.877], [6.232, 3.124, 8.216], [8.318, 0.496, 8.724], [5.672, 6.492, 6.656], [4.22, 0.904, 8.253], [6.29, 7.283, 0.979], [0.453, 0.526, 9.981], [3.714, 6.973, 0.814], [7.544, 0.167, 2.411], [6.833, 1.111, 6.252], [10.209, 1.617, 5.982], [3.297, 5.908, 5.514], [8.634, 1.863, 0.702], [0.571, 5.307, 10.041], [9.726, 9.053, 7.182], [6.328, 3.095, 3.144], [2.112, 9.708, 7.537]], "Si": [[5.136, 4.003, 3.76], [4.3, 1.51, 9.817], [9.368, 1.404, 9.53], [4.578, 5.339, 6.301], [5.473, 7.975, 7.363], [8.809, 1.211, 2.185], [7.783, 9.025, 3.415], [9.465, 5.057, 6.282], [10.178, 6.355, 8.966], [1.018, 8.549, 7.127], [3.518, 1.502, 4.064], [5.058, 4.034, 8.848], [2.613, 7.473, 1.915], [5.103, 6.822, 10.189], [2.925, 0.833, 7.22], [0.54, 2.568, 7.162]], "Ta": [[1.514, 0.547, 1.353], [0.621, 4.516, 1.686]]}}, "run_times": ["a learned potential's quench at 7 K/ps in LAMMPS, 4 melts to a run, 4 runs (400 to 402 atoms): 4,869 to 4,995 s each on 4 vCPUs (AMD EPYC).", "a learned potential's quench of 6 small cells in LAMMPS (79 atoms): 260 s on 4 vCPUs (Intel Xeon).", "r²SCAN relaxation, 6 runs (79 to 83 atoms): 21 to 99 s each on 16 vCPUs (AMD EPYC, Intel Xeon).", "r²SCAN single point, 6 runs (79 to 83 atoms): 5 to 10 s each on 16 vCPUs (AMD EPYC, Intel Xeon).", "HSE06 single point, 6 runs (79 to 83 atoms): 15 to 30 s each on 16 vCPUs (AMD EPYC)."]}